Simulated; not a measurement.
{"series": "Wet etching by F⁻, with 2 further water molecules: Si–OSi(OH)₃, with OH or F on the centre", "what_changes": "the number of F groups on the centre", "about": "These values are gathered from the members' own records, and the series may have further members that aren't given here. A pair of members is compared in the methods that have both. The methods disagree on it if two put it in opposite orders, each by more than any stated margin, and it's otherwise too close to tell if one is within that margin. Signs are counted likewise. A percentage is null where the mean size is within the margin. Agreement between methods doesn't show that they're right.", "quantities": [{"quantity": "the free-energy barrier at 25 °C, in kJ/mol, as the largest rise from the separate reactants, their complex or an intermediate", "methods_and_checks": ["Each cluster is a free molecule, whose name gives the bond that breaks after a dash, or as atoms 1 and 2 of its SMILES, and one step's rate isn't a film's etch rate. The functionals' values are def2-TZVPD single points by PySCF 2.15.1, in SMD water unless another continuum is named, on B3LYP-D4's structures, which a learned potential proposed, and with B3LYP-D4's vibrations. Any CCSD(T) is Psi4 1.11's DLPNO, with MP2's correction to the basis limit and ωB97M-V's solvation. The separate reactants are the cluster alone, and the etchant with its waters, each at 1 mol/L but for water, which is pure. Every method's barrier is along the path whose top is the lowest found by ωB97M-V, though it may start from a minimum beside that path, and every method's highest free energy is on that same path, which needn't be the lowest by the other methods. These calculations missed their check against measurements. ωB97M-V's barriers are 13 kJ/mol (17%) off on average for molecules in water, and order 49 of 53 clearly different pairs rightly, but its differences are about as far off as the measured ones are large. Against films' etch rates it's 27 kJ/mol (30%) off for Si, Ge and their compounds, and 44 (54%) too low for metals' oxides. It orders only 24 of 35 clear pairs of films rightly, and wrongly makes nitride faster than silica in dilute HF, and Ge slower than Si in H₂O₂."], "members": [{"member": "Si(OH)₃–OSi(OH)₃", "note": "Associative.", "ωB97M-V": 55.5, "PBE0-D3(BJ)": 65.9, "r²SCAN-D4": 60.4, "LC-ωPBE-D3(BJ)": 64.1, "CCSD(T)": 54.0, "ωB97M-V in C-PCM": 56.2}, {"member": "Si(OH)₂F–OSi(OH)₃", "note": "Associative.", "ωB97M-V": 63.0, "PBE0-D3(BJ)": 64.6, "r²SCAN-D4": 60.1, "LC-ωPBE-D3(BJ)": 65.2, "CCSD(T)": 61.6, "ωB97M-V in C-PCM": 61.4}, {"member": "SiF₃–OSi(OH)₃", "note": "Associative.", "ωB97M-V": 46.2, "PBE0-D3(BJ)": 48.8, "r²SCAN-D4": 38.4, "LC-ωPBE-D3(BJ)": 43.1, "CCSD(T)": 59.6, "ωB97M-V in C-PCM": 48.7}], "agreement": {"margin": 4.0, "all methods": {"on_each_member's_sign": {"agree": 3, "disagree": 0}, "on_each_pair's_order": {"agree": 0, "disagree": 1, "too_close_to_tell": 2}}, "PBE0-D3(BJ) against ωB97M-V": {"on_each_member's_sign": {"agree": 3, "disagree": 0}, "on_each_pair's_order": {"agree": 2, "disagree": 0, "too_close_to_tell": 1}, "mean_difference": 4.87, "mean_absolute_difference_as_percent_of_the_mean_size": 8.9, "mean_absolute_difference_in_changes_between_members_as_percent_of_their_mean_size": 52.4}, "r²SCAN-D4 against ωB97M-V": {"on_each_member's_sign": {"agree": 3, "disagree": 0}, "on_each_pair's_order": {"agree": 2, "disagree": 0, "too_close_to_tell": 1}, "mean_difference": -1.93, "mean_absolute_difference_as_percent_of_the_mean_size": 9.5, "mean_absolute_difference_in_changes_between_members_as_percent_of_their_mean_size": 75.6}, "LC-ωPBE-D3(BJ) against ωB97M-V": {"on_each_member's_sign": {"agree": 3, "disagree": 0}, "on_each_pair's_order": {"agree": 2, "disagree": 0, "too_close_to_tell": 1}, "mean_difference": 2.57, "mean_absolute_difference_as_percent_of_the_mean_size": 8.4, "mean_absolute_difference_in_changes_between_members_as_percent_of_their_mean_size": 69.6}, "CCSD(T) against ωB97M-V": {"on_each_member's_sign": {"agree": 3, "disagree": 0}, "on_each_pair's_order": {"agree": 1, "disagree": 1, "too_close_to_tell": 1}, "mean_difference": 3.5, "mean_absolute_difference_as_percent_of_the_mean_size": 9.9, "mean_absolute_difference_in_changes_between_members_as_percent_of_their_mean_size": 88.7}, "ωB97M-V in C-PCM against ωB97M-V": {"on_each_member's_sign": {"agree": 3, "disagree": 0}, "on_each_pair's_order": {"agree": 3, "disagree": 0}, "mean_difference": 0.533, "mean_absolute_difference_as_percent_of_the_mean_size": 2.9, "mean_absolute_difference_in_changes_between_members_as_percent_of_their_mean_size": 24.4}}}, {"quantity": "the path's highest free energy above the separate reactants at 25 °C, in kJ/mol", "methods_and_checks": ["Each cluster is a free molecule, whose name gives the bond that breaks after a dash, or as atoms 1 and 2 of its SMILES, and one step's rate isn't a film's etch rate. The functionals' values are def2-TZVPD single points by PySCF 2.15.1, in SMD water unless another continuum is named, on B3LYP-D4's structures, which a learned potential proposed, and with B3LYP-D4's vibrations. Any CCSD(T) is Psi4 1.11's DLPNO, with MP2's correction to the basis limit and ωB97M-V's solvation. The separate reactants are the cluster alone, and the etchant with its waters, each at 1 mol/L but for water, which is pure. Every method's barrier is along the path whose top is the lowest found by ωB97M-V, though it may start from a minimum beside that path, and every method's highest free energy is on that same path, which needn't be the lowest by the other methods. These calculations missed their check against measurements. ωB97M-V's barriers are 13 kJ/mol (17%) off on average for molecules in water, and order 49 of 53 clearly different pairs rightly, but its differences are about as far off as the measured ones are large. Against films' etch rates it's 27 kJ/mol (30%) off for Si, Ge and their compounds, and 44 (54%) too low for metals' oxides. It orders only 24 of 35 clear pairs of films rightly, and wrongly makes nitride faster than silica in dilute HF, and Ge slower than Si in H₂O₂."], "members": [{"member": "Si(OH)₃–OSi(OH)₃", "ωB97M-V": 35.2, "PBE0-D3(BJ)": 38.2, "r²SCAN-D4": 28.0, "LC-ωPBE-D3(BJ)": 48.2, "CCSD(T)": 36.3, "ωB97M-V in C-PCM": 29.3}, {"member": "Si(OH)₂F–OSi(OH)₃", "ωB97M-V": 36.0, "PBE0-D3(BJ)": 36.1, "r²SCAN-D4": 27.0, "LC-ωPBE-D3(BJ)": 47.9, "CCSD(T)": 36.4, "ωB97M-V in C-PCM": 29.6}, {"member": "SiF₃–OSi(OH)₃", "ωB97M-V": 3.2, "PBE0-D3(BJ)": 1.7, "r²SCAN-D4": -6.6, "LC-ωPBE-D3(BJ)": 8.8, "CCSD(T)": 9.6, "ωB97M-V in C-PCM": -0.4}], "agreement": {"margin": 4.0, "all methods": {"on_each_member's_sign": {"agree": 2, "disagree": 1}, "on_each_pair's_order": {"agree": 2, "disagree": 0, "too_close_to_tell": 1}}, "PBE0-D3(BJ) against ωB97M-V": {"on_each_member's_sign": {"agree": 2, "disagree": 0, "too_close_to_tell": 1}, "on_each_pair's_order": {"agree": 2, "disagree": 0, "too_close_to_tell": 1}, "mean_difference": 0.533, "mean_absolute_difference_as_percent_of_the_mean_size": 6.2, "mean_absolute_difference_in_changes_between_members_as_percent_of_their_mean_size": 13.7}, "r²SCAN-D4 against ωB97M-V": {"on_each_member's_sign": {"agree": 2, "disagree": 0, "too_close_to_tell": 1}, "on_each_pair's_order": {"agree": 2, "disagree": 0, "too_close_to_tell": 1}, "mean_difference": -8.67, "mean_absolute_difference_as_percent_of_the_mean_size": 34.9, "mean_absolute_difference_in_changes_between_members_as_percent_of_their_mean_size": 7.9}, "LC-ωPBE-D3(BJ) against ωB97M-V": {"on_each_member's_sign": {"agree": 2, "disagree": 0, "too_close_to_tell": 1}, "on_each_pair's_order": {"agree": 2, "disagree": 0, "too_close_to_tell": 1}, "mean_difference": 10.2, "mean_absolute_difference_as_percent_of_the_mean_size": 41.0, "mean_absolute_difference_in_changes_between_members_as_percent_of_their_mean_size": 22.6}, "CCSD(T) against ωB97M-V": {"on_each_member's_sign": {"agree": 2, "disagree": 0, "too_close_to_tell": 1}, "on_each_pair's_order": {"agree": 2, "disagree": 0, "too_close_to_tell": 1}, "mean_difference": 2.63, "mean_absolute_difference_as_percent_of_the_mean_size": 10.6, "mean_absolute_difference_in_changes_between_members_as_percent_of_their_mean_size": 18.3}, "ωB97M-V in C-PCM against ωB97M-V": {"on_each_member's_sign": {"agree": 2, "disagree": 0, "too_close_to_tell": 1}, "on_each_pair's_order": {"agree": 2, "disagree": 0, "too_close_to_tell": 1}, "mean_difference": -5.3, "mean_absolute_difference_as_percent_of_the_mean_size": 21.4, "mean_absolute_difference_in_changes_between_members_as_percent_of_their_mean_size": 8.5}}}]}